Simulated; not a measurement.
{"formula": "CsInSb", "space_group": "C2/m", "property": "band gap", "method": {"name": "HSE06, without phonons or spin–orbit coupling, but for the values that name the coupling", "program": "dft", "known_error": "In our tests on 27 semiconductors to which it gave under 1 eV, HSE06 missed the measured gap by 0.2 eV on average."}, "notes": ["HSE06's band edges were sought on its k-mesh, at points where the ground state's bands lie at or near their edges, and where its own levels pointed to a narrower gap. So a place that symmetry doesn't fix is usually taken from those bands, and is only rough.", "The change that spin–orbit coupling makes to the gap is from HSE06 made self-consistent with it.", "In our tests on 16 gaps under 4 eV, HSE06 with the coupling was 0.2 eV narrower than measured on average, and it can be 1 eV narrower in an ionic crystal.", "Coordinates of k are in the reciprocal axes of the conventional cell."], "caution": "The crystal's structure or ground state is in some doubt; see the notes after the results.", "values": {"band_gap_eV": 0.58, "gap_type": "indirect", "valence_top_at": "zone-boundary point k = (1, 0, −0.5)", "conduction_bottom_at": "near k = (0.65, 0, −0.19)", "least_direct_gap_eV": 0.8, "least_direct_gap_at": "near k = (0.73, 0, −0.23)", "band_gap_with_spin_orbit_eV": 0.49, "least_direct_gap_with_spin_orbit_eV": 0.72}, "structure": {"cell": {"a": 12.305, "b": 4.667, "c": 9.224, "beta": 122.09}, "sites": [["Cs", "4i", 0.0683, 0, 0.3566], ["In", "4i", 0.3635, 0, 0.9588], ["Sb", "4i", 0.2947, 0, 0.2214]], "relaxed_in": "r²SCAN+rVV10", "starting_structure": "a guess, made by putting other elements into another crystal's structure, and relaxing or resizing it with learned potentials"}, "ground_state": {"method": "r²SCAN+rVV10", "program": "dft", "energy_above_hull_meV_per_atom": 0, "band_gap_eV": 0.41, "band_gap_with_spin_orbit_eV": 0.35, "magnetic_order": "none"}, "notes_on_the_results": {"notes": ["At their nearest, the two edges' k-points lie 0.23 Å⁻¹ apart.", "The remaining notes are on the crystal's structure and ground state.", "Learned potentials relaxed some other structures of this formula and put them higher, and DFT didn't calculate them, so one may still be lower."]}, "run_times": {"this_property": ["HSE06 single point with band energies, 2 runs (6 atoms): 8 s (24 k-points, bands at 3 k-points) and 13 s (81 k-points, bands at 9 k-points) on 16 vCPUs (AMD EPYC).", "HSE06+SOC single point with band energies (6 atoms, 24 k-points, bands at 3 k-points): 38 s on 16 vCPUs (AMD EPYC).", "Together these used 16 vCPU-minutes."]}}